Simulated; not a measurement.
{"material": "P6₃/mmc WB₂(0001) on Fd-3m C(100)", "family": "metals on semiconductors and insulators", "design": {"substrate": "C", "film": "WB2", "fit": 1}, "method": "One abrupt interface between two stoichiometric slabs in vacuum, at 0 K, with the film strained to the substrate. Indices are on the axes of each space group's standard setting. Each crystal was relaxed beforehand in r²SCAN+rVV10 in VASP. The learned potential PET-MAD ranked its faces and endings, and with D3 chose the arrangement, and but for magnetic metals and some other magnets set the film's thinning and inner displacements and each slab's far face, which DFT holds as they are. r²SCAN+rVV10 in our DFT code (PAW, 480 eV, dipole correction) relaxed up to 6 Å on each side of the interface, and the same atoms of each slab alone, for up to three pairs of endings. The values are those of the pair with the highest work of separation less the cost of its two cuts, which is the potential's less what the bare slabs gain in DFT. Band edges are those of the unstrained bulk crystals in HSE06, plus any spin–orbit shift from r²SCAN in VASP, lined up by the atoms' potentials in each slab's middle, and followed to the interface along any field there.", "check_against_measurements": {"summary": "The barriers were compared with published measurements on 249 pairs, whatever face was measured and with a pair's two barriers related by its measured gap, and were 0.45 eV off for electrons and 0.53 for holes (root mean square), with the largest misses on wide gaps. Their differences between two substrates under one metal beat predicting none, though for electrons only narrowly without the gaps of over 5 eV, but those between two metals on one substrate didn't: they were 0.44 eV off against 0.38, though 70% of those measured at 0.2 eV or more had the right sign. The works were compared with those of 62 pairs, mostly from liquid drops on ceramics or glass and then raised by 28% (the median by which the solid metals' calculated surface energies exceed their liquids' measured surface tensions), and were 0.76 J/m² too high on average, most of all on nitrides, SiC and diamond, and their differences were worse than predicting none (1.04 against 0.54 J/m²). The dipole is unchecked. Where two metals' barriers were calculated to differ by 0.65 eV or more, the measured difference was typically a third of that, so a ranking of metals is the calculation's, and may not hold in real contacts. The 25 electron barriers that were calculated at 0.6 eV or less, with 1.5 eV or more for holes, were 0.5 eV too low on average. About a fifth of the library was added after this comparison: most of its magnets, ordered alloys and semimetals, every crystal of over 24 atoms, and those with Pr, Nd or a noble gas. Eleven electron barriers with those metals, seven of them Cr's, were then 0.77 eV off, or 0.43 without Cr on BN, which was 2.2 eV too low. Three more were stopped unfinished.", "properties": {"electron barrier": {"bar": "missed, with an error in a change of substrate of 0.63 eV, against a bar of 0.40 and 1.31 for predicting no change", "least_change_taken_as_resolved": "0.65 eV"}, "hole barrier": {"bar": "missed, with an error in a change of substrate of 0.80 eV, against a bar of 0.40 and 1.71 for predicting no change", "least_change_taken_as_resolved": "0.8 eV"}}, "failed": {"a barrier's change between two metals on one substrate": "an error of 0.44 eV, against a bar of 0.40 and 0.38 for predicting no change", "work of separation": "an error in a change of 1.04 J/m², against a bar of 0.45 and 0.54 for predicting no change"}}, "known_limit": "Against measurements of liquid metals on crystals with a gap, this method's works of separation did worse than predicting no change. They are those of ideal, clean faces, and can be many times the measured ones, above all on diamond, SiC and nitrides. Our DFT code often warns that a k-mesh, which is shifted off Γ, lacks the crystal's symmetry. For 107 bulk crystals with that warning, the HSE06 gaps were within 0.1 eV of VASP's. Its effect on the slabs is untested.", "warnings": ["Nothing tests how far the two crystals would react in time, or whether this interface could be grown. Other faces, endings or oxygen contents can give very different values."], "caution": "Some of these results are doubtful; see the notes after them.", "substrate": {"formula": "C", "space_group": "Fd-3m", "lattice_lengths_A": [3.559, 3.559, 3.559], "face": "(100)", "cells_in_the_ending": 1, "outer_planes_before_relaxing": "C, C at 0.9 Å, C at 1.8 Å, C at 2.7 Å", "hse06_gap_eV": 5.3, "r2scan_rvv10_gap_without_spin_orbit_coupling_eV": 4.34, "spin_orbit_coupling_included": false, "bare_ionisation_energy_eV": 6.53, "bare_electron_affinity_eV": 1.22}, "film": {"formula": "WB2", "space_group": "P6_3/mmc", "lattice_lengths_A": [3.006, 3.006, 13.93], "face": "(0001)", "cells_in_the_ending": 1, "outer_planes_before_relaxing": "W, B at 1.6 Å, B at 2.2 Å", "on_the_relaxed_bare_face": "each element's outermost atom lies at a depth of 0.0 Å for W and 1.5 Å for B", "note": "The lattice lengths are the unstrained crystal's, and the bare levels the strained film's.", "bare_work_function_eV": 4.91}, "fit": "5 cells of WB₂(0001) on 6 of C(100), with [1-100] along [011], in 38.0 Å² and 168 atoms; the film is strained by +0.5% and −3.3% in the plane and +1.0% along its normal", "values": {"electron_barrier_eV": 3.99, "hole_barrier_eV": 1.31, "work_of_separation_J_per_m2": 5.11, "shortest_distance_across_A": 2.13, "interface_dipole_eV": -0.3}, "standard_errors": {}, "definitions": {"electron_barrier_eV": "The substrate's conduction edge less the Fermi level.", "hole_barrier_eV": "The Fermi level less the substrate's valence edge.", "work_of_separation_J_per_m2": "The energy to part the interface into two relaxed slabs, with the film still strained.", "shortest_distance_across_A": "The shortest distance between an atom of the substrate and one of the film.", "interface_dipole_eV": "How far joining raises the film's levels against the substrate's, from where a common vacuum level puts them."}, "search": ["the learned potential PET-MAD, with D3's dispersion, relaxed 32 placings of 2 pairs of endings, and has a work of separation of 5.47 J/m² for this one", "C ends, before relaxing and in one cell of its face, in C, C at 0.9 Å, C at 1.8 Å, C at 2.7 Å", "WB₂ ends, before relaxing and in one cell of its face, in W, B at 1.6 Å, B at 2.2 Å", "the far face of C, away from the interface, is capped with hydrogen, which the count of atoms includes"], "other_endings": [], "bonding": "shortest distance across 2.13 Å (W–C, the film's atom first); contacts within 1.17 times their covalent radii and 0.7 Å of both atoms' shortest: W–C 36.8 per nm² at 2.13–2.58 Å", "structure": {"cell_A": [[-5.033, 0.0, 0.0], [-2.516, -7.549, 0.0], [0.0, 0.0, 43.2]], "symbols": "C C C C C C C C C C C C C C C C H H C C C C C C C C C C C C C C C C H H C C C C C C C C C C C C C C C C H H C C C C C C C C C C C C C C C C H H C C C C C C C C C C C C C C C C H H C C C C C C C C C C C C C C C C H H B B W B B W B B W B B W B B W B B W B B W B B W B B W B B W B B W B B W B B W B B W B B W B B W B B W B B W B B W B B W", "substrate_atoms": 108, "positions_from_the_learned_potential_A": [[-4.88, -3.77, 8.41], [-5.04, -5.03, 9.25], [-3.78, -5.03, 10.15], [-3.77, -3.77, 11.03], [-5.03, -3.78, 11.92], [-5.03, -5.03, 12.8], [-3.77, -5.03, 13.69], [-3.77, -3.77, 14.58], [-5.03, -3.77, 15.47], [-5.03, -5.03, 16.36], [-3.77, -5.03, 17.25], [-3.78, -3.78, 18.14], [-5.04, -3.77, 19.03], [-5.04, -5.03, 19.91], [-3.78, -5.04, 20.82], [-3.75, -3.79, 21.67], [-5.28, -3.77, 7.4], [-3.88, -3.78, 8.16], [-4.88, -1.26, 8.41], [-5.04, -2.52, 9.25], [-3.78, -2.52, 10.15], [-3.77, -1.26, 11.03], [-5.03, -1.26, 11.92], [-5.03, -2.52, 12.8], [-3.77, -2.52, 13.69], [-3.77, -1.26, 14.58], [-5.03, -1.26, 15.47], [-5.03, -2.52, 16.36], [-3.77, -2.52, 17.25], [-3.78, -1.26, 18.14], [-5.03, -1.26, 19.03], [-5.03, -2.51, 19.91], [-3.78, -2.52, 20.83], [-3.79, -1.26, 21.69], [-5.28, -1.26, 7.4], [-3.88, -1.26, 8.16], [-2.37, -3.77, 8.41], [-2.52, -5.03, 9.25], [-6.29, -5.03, 10.15], [-6.29, -3.77, 11.03], [-2.52, -3.78, 11.92], [-2.52, -5.03, 12.8], [-6.29, -5.03, 13.69], [-6.29, -3.77, 14.58], [-2.52, -3.77, 15.47], [-2.52, -5.03, 16.36], [-6.29, -5.03, 17.25], [-1.26, -3.77, 18.14], [-2.52, -3.78, 19.03], [-2.51, -5.04, 19.91], [-6.29, -5.03, 20.83], [-1.28, -3.77, 21.69], [-2.76, -3.77, 7.4], [-1.36, -3.78, 8.16], [-2.37, -1.26, 8.41], [-2.52, -2.52, 9.25], [-1.26, -2.52, 10.15], [-1.26, -1.26, 11.03], [-2.52, -1.26, 11.92], [-2.52, -2.52, 12.8], [-1.26, -2.52, 13.69], [-1.26, -1.26, 14.58], [-2.52, -1.26, 15.47], [-2.52, -2.52, 16.36], [-1.26, -2.52, 17.25], [-1.26, -1.26, 18.14], [-2.52, -1.26, 19.03], [-2.52, -2.53, 19.91], [-1.26, -2.51, 20.83], [-1.25, -1.24, 21.67], [-2.76, -1.26, 7.4], [-1.36, -1.26, 8.16], [-4.88, -6.29, 8.41], [-5.04, -7.55, 9.25], [-3.78, -7.55, 10.15], [-3.77, -6.29, 11.03], [-5.03, -6.29, 11.92], [-2.52, -0.0, 12.8], [-1.26, -0.0, 13.69], [-3.77, -6.29, 14.58], [-5.03, -6.29, 15.47], [-2.52, -0.0, 16.36], [-1.26, -0.0, 17.25], [-3.78, -6.29, 18.14], [-5.04, -6.29, 19.03], [-5.04, -7.55, 19.91], [-3.78, -7.55, 20.81], [-3.73, -6.29, 21.68], [-5.28, -6.29, 7.4], [-3.88, -6.29, 8.16], [-2.37, -6.29, 8.41], [-2.52, -7.55, 9.25], [-6.29, -7.55, 10.15], [-6.29, -6.29, 11.03], [-2.52, -6.29, 11.92], [0.0, 0.0, 12.8], [-3.77, -0.0, 13.69], [-6.29, -6.29, 14.58], [-2.52, -6.29, 15.47], [0.0, 0.0, 16.36], [-3.77, -0.0, 17.25], [-6.29, -6.29, 18.14], [-2.51, -6.29, 19.02], [-2.51, -7.54, 19.91], [-3.77, -0.0, 20.83], [-6.33, -6.29, 21.71], [-2.76, -6.29, 7.4], [-6.39, -6.29, 8.16], [-4.21, -0.25, 35.8], [-0.87, -0.25, 35.8], [-5.05, -1.76, 34.2], [-0.84, -0.25, 32.6], [-5.06, -1.76, 31.96], [-0.84, -0.25, 30.39], [-4.2, -0.25, 28.77], [-5.03, -1.76, 28.77], [-0.85, -0.26, 27.17], [-5.05, -1.76, 25.61], [-0.85, -0.26, 24.92], [-5.09, -1.68, 23.4], [-1.7, -1.76, 35.8], [-3.39, -1.76, 35.8], [-2.54, -3.27, 34.2], [-3.36, -1.76, 32.6], [-2.54, -3.27, 31.96], [-3.36, -1.76, 30.39], [-1.68, -1.76, 28.77], [-2.51, -3.27, 28.77], [-3.36, -1.76, 27.15], [-2.54, -3.28, 25.61], [-3.35, -1.77, 24.91], [-2.57, -3.36, 23.4], [-1.7, -4.78, 35.8], [-3.39, -4.78, 35.8], [-2.54, -6.29, 34.2], [-3.36, -4.78, 32.6], [-2.54, -6.29, 31.96], [-3.36, -4.78, 30.39], [-1.68, -4.78, 28.77], [-2.51, -6.29, 28.77], [-3.36, -4.78, 27.17], [-2.54, -6.29, 25.63], [-3.36, -4.78, 24.92], [-2.57, -6.29, 23.45], [-4.21, -3.27, 35.8], [-5.9, -3.27, 35.8], [-5.05, -4.78, 34.2], [-5.87, -3.27, 32.6], [-5.06, -4.78, 31.96], [-5.88, -3.27, 30.39], [-4.2, -3.27, 28.77], [-5.03, -4.78, 28.77], [-5.87, -3.27, 27.15], [-5.06, -4.77, 25.56], [-5.87, -3.27, 24.91], [-5.08, -4.78, 23.32], [-4.21, -6.29, 35.8], [-5.9, -6.29, 35.8], [-2.54, -0.25, 34.2], [-5.87, -6.29, 32.6], [-2.54, -0.25, 31.96], [-5.88, -6.29, 30.39], [-4.2, -6.29, 28.77], [-2.51, -0.25, 28.77], [-5.87, -6.29, 27.15], [-2.54, -0.26, 25.56], [-5.87, -6.29, 24.94], [-2.56, -0.26, 23.32]], "relaxed_positions_A": [[-4.88, -3.77, 8.41], [-5.04, -5.03, 9.25], [-3.78, -5.03, 10.15], [-3.77, -3.77, 11.03], [-5.03, -3.78, 11.92], [-5.03, -5.03, 12.8], [-3.77, -5.03, 13.69], [-3.77, -3.77, 14.58], [-5.03, -3.77, 15.47], [-5.03, -5.03, 16.36], [-3.77, -5.03, 17.25], [-3.77, -3.77, 18.14], [-5.04, -3.77, 19.03], [-5.04, -5.03, 19.91], [-3.79, -5.04, 20.82], [-3.81, -3.81, 21.69], [-5.28, -3.77, 7.4], [-3.88, -3.78, 8.16], [-4.88, -1.26, 8.41], [-5.04, -2.52, 9.25], [-3.78, -2.52, 10.15], [-3.77, -1.26, 11.03], [-5.03, -1.26, 11.92], [-5.03, -2.52, 12.8], [-3.77, -2.52, 13.69], [-3.77, -1.26, 14.58], [-5.03, -1.26, 15.47], [-5.03, -2.52, 16.36], [-3.77, -2.52, 17.25], [-3.78, -1.26, 18.14], [-5.03, -1.26, 19.04], [-5.03, -2.51, 19.92], [-3.77, -2.52, 20.85], [-3.76, -1.26, 21.7], [-5.28, -1.26, 7.4], [-3.88, -1.26, 8.16], [-2.37, -3.77, 8.41], [-2.52, -5.03, 9.25], [-6.29, -5.03, 10.15], [-6.29, -3.77, 11.03], [-2.52, -3.78, 11.92], [-2.52, -5.03, 12.8], [-6.29, -5.03, 13.69], [-6.29, -3.77, 14.58], [-2.52, -3.77, 15.47], [-2.52, -5.03, 16.36], [-6.29, -5.03, 17.25], [-1.26, -3.77, 18.14], [-2.51, -3.78, 19.04], [-2.51, -5.04, 19.92], [-6.28, -5.03, 20.84], [-1.24, -3.77, 21.7], [-2.76, -3.77, 7.4], [-1.36, -3.78, 8.16], [-2.37, -1.26, 8.41], [-2.52, -2.52, 9.25], [-1.26, -2.52, 10.15], [-1.26, -1.26, 11.03], [-2.52, -1.26, 11.92], [-2.52, -2.52, 12.8], [-1.26, -2.52, 13.69], [-1.26, -1.26, 14.58], [-2.52, -1.26, 15.47], [-2.52, -2.52, 16.36], [-1.26, -2.52, 17.25], [-1.26, -1.26, 18.14], [-2.52, -1.26, 19.03], [-2.52, -2.53, 19.93], [-1.25, -2.51, 20.85], [-1.29, -1.22, 21.69], [-2.76, -1.26, 7.4], [-1.36, -1.26, 8.16], [-4.88, -6.29, 8.41], [-5.04, -7.55, 9.25], [-3.78, -7.55, 10.15], [-3.77, -6.29, 11.03], [-5.03, -6.29, 11.92], [-2.52, 0.0, 12.8], [-1.26, 0.0, 13.69], [-3.77, -6.29, 14.58], [-5.03, -6.29, 15.47], [-2.52, 0.0, 16.36], [-1.26, 0.0, 17.25], [-3.77, -6.29, 18.14], [-5.04, -6.29, 19.02], [-5.04, -7.55, 19.91], [-3.79, -7.54, 20.82], [-3.8, -6.29, 21.69], [-5.28, -6.29, 7.4], [-3.88, -6.29, 8.16], [-2.37, -6.29, 8.41], [-2.52, -7.55, 9.25], [-6.29, -7.55, 10.15], [-6.29, -6.29, 11.03], [-2.52, -6.29, 11.92], [0.0, 0.0, 12.8], [-3.77, 0.0, 13.69], [-6.29, -6.29, 14.58], [-2.52, -6.29, 15.47], [0.0, 0.0, 16.36], [-3.77, 0.0, 17.25], [-6.29, -6.29, 18.14], [-2.51, -6.29, 19.04], [-2.51, -7.54, 19.92], [-3.76, -0.0, 20.84], [-6.25, -6.29, 21.72], [-2.76, -6.29, 7.4], [-6.39, -6.29, 8.16], [-4.21, -0.26, 35.82], [-0.86, -0.26, 35.83], [-5.05, -1.77, 34.22], [-0.83, -0.26, 32.63], [-5.05, -1.77, 31.98], [-0.84, -0.26, 30.42], [-4.19, -0.26, 28.79], [-5.02, -1.77, 28.79], [-0.83, -0.27, 27.18], [-5.04, -1.76, 25.57], [-0.82, -0.26, 24.92], [-5.06, -1.7, 23.38], [-1.69, -1.77, 35.82], [-3.38, -1.77, 35.83], [-2.53, -3.28, 34.22], [-3.35, -1.77, 32.63], [-2.53, -3.28, 31.98], [-3.35, -1.77, 30.42], [-1.68, -1.77, 28.79], [-2.5, -3.28, 28.79], [-3.35, -1.76, 27.16], [-2.52, -3.28, 25.57], [-3.32, -1.77, 24.94], [-2.55, -3.35, 23.39], [-1.69, -4.79, 35.82], [-3.38, -4.79, 35.83], [-2.53, -6.3, 34.22], [-3.35, -4.79, 32.63], [-2.53, -6.3, 31.98], [-3.35, -4.79, 30.42], [-1.68, -4.79, 28.79], [-2.5, -6.3, 28.79], [-3.35, -4.78, 27.18], [-2.53, -6.3, 25.6], [-3.33, -4.78, 24.92], [-2.55, -6.29, 23.41], [-4.21, -3.28, 35.82], [-5.9, -3.28, 35.83], [-5.05, -4.79, 34.22], [-5.86, -3.28, 32.63], [-5.05, -4.79, 31.98], [-5.87, -3.28, 30.42], [-4.19, -3.28, 28.79], [-5.02, -4.79, 28.79], [-5.86, -3.28, 27.16], [-5.05, -4.77, 25.55], [-5.84, -3.27, 24.94], [-5.05, -4.78, 23.36], [-4.21, -6.3, 35.82], [-5.9, -6.3, 35.83], [-2.53, -0.26, 34.22], [-5.86, -6.3, 32.63], [-2.53, -0.26, 31.98], [-5.87, -6.3, 30.42], [-4.19, -6.3, 28.79], [-2.5, -0.26, 28.79], [-5.86, -6.3, 27.15], [-2.53, -0.27, 25.55], [-5.84, -6.3, 24.98], [-2.54, -0.26, 23.36]], "largest_force_eV_per_A": 0.212}, "notes_on_the_results": {"warnings": ["Alone, the slab of C has states deep in its gap, as a face that isn't fully reconstructed does. Its bare levels, the dipole and the work may therefore be far from a real surface's, and so may the line-up where the crystals hardly bond."]}, "run_times": ["structure search with the learned potential PET-MAD and D3 (168 atoms): 658 s on 16 vCPUs (AMD EPYC).", "r²SCAN+rVV10 potentials and edges of a bulk crystal in our DFT code (2 atoms): 7 s on 16 vCPUs (AMD EPYC).", "HSE06 band edges of a bulk crystal in our DFT code (2 atoms): 4 s on 16 vCPUs (AMD EPYC).", "r²SCAN+rVV10 relaxation of a slab in our DFT code, 4 runs (60 to 168 atoms): 90 to 592 s each on 16 vCPUs (Intel Xeon).", "r²SCAN+rVV10 single point of a slab in our DFT code, 3 runs (60 to 168 atoms): 62 to 266 s each on 16 vCPUs (Intel Xeon)."]}